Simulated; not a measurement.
{"series": "A film of polar (Pca2₁) Hf₀.₅Zr₀.₅O₂ (001), 8 cation planes thick, at the polar bulk's lattice, between V(110) electrodes, polarised upwards, with one O moved from the film's outermost layer into the electrode", "what_changes": "the defect's depth, from the bottom", "about": "These values are gathered from the members' own records, and the series may have further members that aren't given here. A pair of members is compared in the methods that have both. The methods disagree on it if two put it in opposite orders, each by more than any stated margin, and it's otherwise too close to tell if one is within that margin. Signs are counted likewise. A percentage is null where the mean size is within the margin. Agreement between methods doesn't show that they're right.", "quantities": [{"quantity": "the energy to make the defect, in eV", "methods_and_checks": ["Each is a shorted, periodic stack at 0 K, relaxed in r²SCAN+rVV10 in VASP from one domain, with interfaces that the learned potential PET-MAD proposed. The other methods are single points on that structure. The electrodes are strained onto the film, by amounts and in cells that can differ between members. An alloy is one ordered arrangement. A stack with an electrode of pure Fe, Co or Ni has collinear spin, and any other has no spin, even if it's magnetic. A defect can trade electrons with the electrodes, and a charged one is then a sheet of charge, which can cost more than a dilute one would. Against measurements of which electrode takes more oxygen from Hf₀.₅Zr₀.₅O₂, three of four pairs are in the right order, which just misses our mark. TiN rightly comes before RuO₂, Mo and Pt, but W wrongly comes after Pt, by 0.3 eV (9%). Faces of nearly the same energy can have very different barriers, and the search can miss a lower one. Between HfO₂, Hf₀.₅Zr₀.₅O₂ and ZrO₂ on one electrode, beyond the usual shift between those films, 30% of the barriers differed by over 0.25 eV (14% of their mean), and the worst by 2.5 eV, which can reverse the change on switching. So such a difference may come from the face that was found, and not from the film or electrode."], "members": [{"member": "at the bottom face", "note": "There is one in 79 Å², and the emptied site is -1.4 Å above the bottom cation plane and the atom is -5.7 Å above the bottom cation plane. It has doubts on spin.", "r²SCAN+rVV10": 0.75, "PBEsol": 0.77, "LDA": 0.82, "RPBE": 0.73}, {"member": "at the top face", "note": "There is one in 79 Å², and the emptied site is 18.8 Å above the bottom cation plane and the atom is 22.1 Å above the bottom cation plane. It has doubts on spin.", "r²SCAN+rVV10": 0.44, "PBEsol": 0.28, "LDA": 0.15, "RPBE": 0.6}], "agreement": {"margin": 0.05, "all methods": {"on_each_member's_sign": {"agree": 2, "disagree": 0}, "on_each_pair's_order": {"agree": 1, "disagree": 0}}, "PBEsol against r²SCAN+rVV10": {"on_each_member's_sign": {"agree": 2, "disagree": 0}, "on_each_pair's_order": {"agree": 1, "disagree": 0}, "mean_difference": -0.07, "mean_absolute_difference_as_percent_of_the_mean_size": 15.1, "mean_absolute_difference_in_changes_between_members_as_percent_of_their_mean_size": 58.1}, "LDA against r²SCAN+rVV10": {"on_each_member's_sign": {"agree": 2, "disagree": 0}, "on_each_pair's_order": {"agree": 1, "disagree": 0}, "mean_difference": -0.11, "mean_absolute_difference_as_percent_of_the_mean_size": 30.3, "mean_absolute_difference_in_changes_between_members_as_percent_of_their_mean_size": 116.1}, "RPBE against r²SCAN+rVV10": {"on_each_member's_sign": {"agree": 2, "disagree": 0}, "on_each_pair's_order": {"agree": 1, "disagree": 0}, "mean_difference": 0.07, "mean_absolute_difference_as_percent_of_the_mean_size": 15.1, "mean_absolute_difference_in_changes_between_members_as_percent_of_their_mean_size": 58.1}}}]}